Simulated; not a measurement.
{"formula": "TiPd4Au4", "space_group": "I4/mmm", "property": "plasma frequency and Fermi velocity", "method": {"name": "r²SCAN", "program": "The DFT code and BoltzTraP2 26.3.1", "known_error": "In our tests on 28 metals, its plasma frequencies missed the measured ones by 13% in the median and were mostly too high, most of all in the magnets Fe and FeSn, at 1.7 and 2.6 times the measured."}, "notes": ["BoltzTraP2 interpolated the bands from 150 irreducible k-points. The sums over the Fermi surface are at 300 K, without spin–orbit coupling. The plasma frequency is Drude's, unscreened. All electrons are taken to have one mean free path λ, which isn't calculated. Correlations that make electrons heavier are left out."], "structure": {"cell": {"a": 8.641, "c": 3.859}, "sites": [["Ti", "2a", 0, 0, 0], ["Pd", "8h", 0.3415, 0.3415, 0], ["Au", "8i", 0.3272, 0, 0]], "relaxed_in": "r²SCAN", "starting_structure": "a guess, made by putting other elements into another crystal's structure, and relaxing or resizing it with learned potentials"}, "values": {"plasma_frequency_eV": 4.54, "rms_fermi_velocity_1e5_m_per_s": 7.11, "resistivity_times_mean_free_path_1e-16_ohm_m2": 18.3, "lowest_plasma_frequency_eV": 4.36, "highest_plasma_frequency_eV": 4.87, "resistivity_times_mean_free_path_along_best_axis_1e-16_ohm_m2": 16.5, "resistivity_times_mean_free_path_along_worst_axis_1e-16_ohm_m2": 19.4}, "ground_state": {"method": "r²SCAN", "program": "dft", "energy_above_hull_meV_per_atom": 0, "magnetic_order": "none"}, "notes_on_the_results": {"notes": ["The plasma frequency is 4.36 eV in the ab plane and 4.87 along c, with a root mean square of 4.54. On their own k-mesh, these sums have 0.25 states per eV and atom at the Fermi level.", "The resistivity times λ is 19.4 × 10⁻¹⁶ Ω m² in the ab plane and 16.5 along c, with a harmonic mean of 18.3."]}, "run_times": {"this_property": ["r²SCAN single point with band energies (9 atoms, 320 k-points, bands at 78 k-points): 16 s on 4 vCPUs (AMD EPYC).", "r²SCAN single point with band energies, 2 runs (9 atoms, 320 k-points): 12 s (bands at 150 k-points) and 15 s (bands at 320 k-points) on 16 vCPUs (AMD EPYC).", "BoltzTraP2, band interpolation and Boltzmann transport, 2 runs (9 atoms, 5 bands): 8 s (78 irreducible k-points) and 8 s (150 irreducible k-points) on 4 vCPUs (AMD EPYC).", "Together these used 9.3 vCPU-minutes."]}}